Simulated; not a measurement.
{"material": "C2/c ZnSiO₃(100) on P4₂/mnm MgF₂(101)", "family": "junctions of semiconductors and insulators", "design": {"substrate": "MgF2", "film": "ZnSiO3", "fit": 1}, "method": "One abrupt interface between two stoichiometric slabs in vacuum, at 0 K, with the film strained to the substrate. Indices are on the axes of each space group's standard setting. Each crystal was relaxed beforehand in r²SCAN+rVV10 in VASP. The learned potential PET-MAD ranked its faces and endings, and with D3 chose the arrangement, and but for magnetic metals and some other magnets set the film's thinning and inner displacements and each slab's far face, which DFT holds as they are. r²SCAN+rVV10 in our DFT code (PAW, 480 eV, dipole correction) relaxed up to 6 Å on each side of the interface, and the same atoms of each slab alone, for up to three pairs of endings. The values are those of the pair with the highest work of separation less the cost of its two cuts, which is the potential's less what the bare slabs gain in DFT. Band edges are those of the unstrained bulk crystals in HSE06, plus any spin–orbit shift from r²SCAN in VASP, lined up by the atoms' potentials in each slab's middle, and followed to the interface along any field there.", "check_against_measurements": {"summary": "The valence offsets were compared with published measurements on 103 pairs, whatever face was measured, and the conduction offsets on 40, many of them derived from measured gaps. They were 0.91 and 0.93 eV off (root mean square). Half of the valence offsets were within 0.38 eV, but 19 missed by over 1 eV, and the worst by 3.9 eV. Sorted afterwards, those with a face that is said to be made neutral by a partly filled plane, or with a warning of a field, did no better than predicting no change, and those with a gap of over 6 eV were about 1.2 eV off. The work and the dipole are unchecked. About a fifth of the library was added after this comparison: most of its magnets, ordered alloys and semimetals, every crystal of over 24 atoms, and those with Pr, Nd or a noble gas.", "properties": {"valence offset": {"bar": "missed, with a mean error in a change of 0.92 eV, against a bar of 0.35 and 1.76 for predicting no change", "least_change_taken_as_resolved": "0.95 eV"}, "conduction offset": {"bar": "missed, with a mean error in a change of 0.70 eV, against a bar of 0.35 and 1.42 for predicting no change", "least_change_taken_as_resolved": "0.95 eV"}}}, "warnings": ["Nothing tests how far the two crystals would react in time, or whether this interface could be grown. Other faces, endings or oxygen contents can give very different values."], "caution": "Some of these results are doubtful; see the notes after them.", "substrate": {"formula": "MgF2", "space_group": "P4_2/mnm", "lattice_lengths_A": [4.586, 4.586, 3.027], "face": "(101)", "cells_in_the_ending": 1, "outer_planes_before_relaxing": "F₂, Mg₂ at 0.8 Å, F₂ at 1.5 Å, F₂ at 2.5 Å", "on_the_relaxed_bare_face": "each element's outermost atom lies at a depth of 0.0 Å for F and 0.8 Å for Mg", "hse06_gap_eV": 9.63, "r2scan_rvv10_gap_without_spin_orbit_coupling_eV": 8.14, "spin_orbit_coupling_included": false, "bare_ionisation_energy_eV": 10.64, "bare_electron_affinity_eV": 1.01}, "film": {"formula": "ZnSiO3", "space_group": "C2/c", "lattice_lengths_A": [9.714, 9.108, 5.284], "face": "(100)", "cells_in_the_ending": 1, "outer_planes_before_relaxing": "Zn₂, O₆ at 1.2 Å, Si₂ at 1.8 Å, Si₂ at 2.8 Å (the cut goes through a plane of Zn₄, and leaves it partly filled, with Zn₂)", "on_the_relaxed_bare_face": "each element's outermost atom lies at a depth of 0.0 Å for Zn, 0.3 Å for O and 0.9 Å for Si", "note": "The lattice lengths are the unstrained crystal's, and the bare levels the strained film's.", "hse06_gap_eV": 5.55, "r2scan_rvv10_gap_without_spin_orbit_coupling_eV": 4.15, "spin_orbit_coupling_included": true, "bare_ionisation_energy_eV": 7.63, "bare_electron_affinity_eV": 2.08}, "fit": "1 cell of ZnSiO₃(100) on 2 of MgF₂(101), with [001] along [10-1], in 50.4 Å² and 176 atoms; the film is strained by +4.0% and +0.7% in the plane and −1.6% along its normal", "values": {"valence_offset_eV": 1.48, "conduction_offset_eV": -2.61, "work_of_separation_J_per_m2": 0.89, "shortest_distance_across_A": 1.99, "interface_dipole_eV": -1.53, "alignment": "straddling (type I), with the lower conduction edge in ZnSiO₃ and the higher valence edge in ZnSiO₃"}, "standard_errors": {}, "definitions": {"valence_offset_eV": "The film's valence edge less the substrate's.", "conduction_offset_eV": "The film's conduction edge less the substrate's.", "work_of_separation_J_per_m2": "The energy to part the interface into two relaxed slabs, with the film still strained.", "shortest_distance_across_A": "The shortest distance between an atom of the substrate and one of the film.", "interface_dipole_eV": "How far joining raises the film's levels against the substrate's, from where a common vacuum level puts them."}, "search": ["the learned potential PET-MAD, with D3's dispersion, relaxed 32 placings, and has a work of separation of 0.91 J/m² for this one", "MgF₂ ends, before relaxing and in one cell of its face, in F₂, Mg₂ at 0.8 Å, F₂ at 1.5 Å, F₂ at 2.5 Å", "ZnSiO₃ ends, before relaxing and in one cell of its face, in Zn₂, O₆ at 1.2 Å, Si₂ at 1.8 Å, Si₂ at 2.8 Å (the cut goes through a plane of Zn₄, and leaves it partly filled, with Zn₂)"], "other_endings": [], "bonding": "shortest distance across 1.99 Å (Zn–F, the film's atom first); contacts within 1.17 times their covalent radii and 0.7 Å of both atoms' shortest: Zn–F 4.0 per nm² at 1.99 Å, O–Mg 4.0 per nm² at 2.20 Å", "structure": {"cell_A": [[0.0, 5.495, 0.0], [-9.173, 0.0, 0.0], [0.0, 0.0, 50.4]], "symbols": "F F Mg Mg F F F F Mg Mg F F F F Mg Mg F F F F Mg Mg F F F F Mg Mg F F F F Mg Mg F F F F Mg Mg F F F F Mg Mg F F F F Mg Mg F F F F Mg Mg F F F F Mg Mg F F F F Mg Mg F F F F Mg Mg F F F F Mg Mg F F F F Mg Mg F F F F Mg Mg F F Zn Zn O O O O O O Si Si Si Si O O O O O O Zn Zn Zn Zn O O O O O O Si Si Si Si O O O O O O Zn Zn Zn Zn O O O O O O Si Si Si Si O O O O O O Zn Zn Zn Zn O O O O O O Si Si Si Si O O O O O O Zn Zn", "substrate_atoms": 96, "positions_from_the_learned_potential_A": [[-3.21, 5.0, 6.54], [-3.68, 2.26, 6.54], [-4.46, 0.72, 7.33], [-2.42, 3.47, 7.33], [-1.4, 1.84, 7.99], [-0.9, 4.58, 8.0], [-3.2, 3.35, 9.12], [-3.68, 0.6, 9.12], [-4.61, 4.5, 9.83], [-2.27, 1.75, 9.83], [-1.4, 0.16, 10.59], [-0.9, 2.9, 10.59], [-3.2, 1.68, 11.6], [-3.68, 4.43, 11.6], [-4.59, 2.84, 12.37], [-2.29, 0.09, 12.37], [-1.39, 4.0, 13.13], [-0.9, 1.25, 13.13], [-3.2, 0.01, 14.13], [-3.68, 2.76, 14.13], [-4.59, 1.17, 14.9], [-2.29, 3.92, 14.9], [-1.39, 2.33, 15.66], [-0.9, 5.08, 15.66], [-3.2, 3.84, 16.66], [-3.68, 1.1, 16.66], [-4.59, 5.0, 17.42], [-2.29, 2.25, 17.42], [-1.39, 0.66, 18.19], [-0.9, 3.41, 18.19], [-3.2, 2.18, 19.18], [-3.68, 4.92, 19.18], [-4.59, 3.33, 19.95], [-2.29, 0.59, 19.95], [-1.4, 4.48, 20.7], [-0.89, 1.73, 20.7], [-3.15, 0.51, 21.75], [-3.69, 3.3, 21.71], [-4.54, 1.7, 22.44], [-2.25, 4.37, 22.53], [-1.48, 2.72, 23.23], [-0.81, 5.46, 23.23], [-3.16, 4.32, 24.34], [-3.76, 1.68, 24.28], [-4.56, 0.01, 24.85], [-2.23, 2.64, 25.18], [-1.61, 0.9, 25.63], [-0.68, 3.65, 25.63], [-7.79, 5.0, 6.54], [-8.26, 2.26, 6.54], [-9.04, 0.72, 7.33], [-7.01, 3.47, 7.33], [-5.99, 1.84, 7.99], [-5.48, 4.58, 8.0], [-7.78, 3.35, 9.12], [-8.27, 0.6, 9.12], [-0.02, 4.5, 9.83], [-6.86, 1.75, 9.83], [-5.98, 0.16, 10.59], [-5.48, 2.9, 10.59], [-7.78, 1.68, 11.6], [-8.27, 4.43, 11.6], [0.0, 2.84, 12.37], [-6.88, 0.09, 12.37], [-5.97, 4.0, 13.13], [-5.49, 1.25, 13.13], [-7.78, 0.01, 14.13], [-8.27, 2.76, 14.13], [0.0, 1.17, 14.9], [-6.88, 3.92, 14.9], [-5.97, 2.33, 15.66], [-5.49, 5.08, 15.66], [-7.78, 3.84, 16.66], [-8.27, 1.1, 16.66], [0.0, 5.0, 17.42], [-6.88, 2.25, 17.42], [-5.97, 0.66, 18.19], [-5.49, 3.41, 18.19], [-7.78, 2.18, 19.18], [-8.27, 4.92, 19.18], [0.0, 3.33, 19.95], [-6.88, 0.59, 19.95], [-6.01, 4.47, 20.69], [-5.46, 1.72, 20.69], [-7.78, 0.56, 21.71], [-8.32, 3.26, 21.75], [-0.05, 1.63, 22.53], [-6.92, 4.45, 22.44], [-6.0, 2.84, 23.14], [-5.47, 0.09, 23.14], [-7.71, 4.42, 24.27], [-8.31, 1.57, 24.34], [-0.07, 5.39, 25.18], [-6.91, 2.76, 24.85], [-5.91, 1.25, 25.62], [-5.55, 4.0, 25.62], [-4.57, 1.8, 43.86], [-7.08, 0.95, 43.82], [-3.24, 2.88, 43.55], [-8.27, 5.18, 43.81], [-5.16, 0.06, 43.46], [-6.39, 2.61, 43.44], [-1.4, 0.92, 43.35], [-0.88, 3.62, 43.33], [-1.86, 2.43, 42.88], [-0.45, 5.13, 42.95], [-4.99, 5.43, 41.84], [-6.46, 2.7, 41.8], [-5.49, 1.44, 41.31], [-5.96, 4.18, 41.37], [-1.89, 2.43, 41.23], [-0.34, 5.18, 41.3], [-3.55, 5.14, 41.19], [-7.91, 2.37, 41.18], [-0.14, 3.52, 40.18], [-2.18, 0.79, 40.13], [-3.2, 3.53, 40.17], [-8.28, 0.77, 40.15], [-7.94, 4.7, 39.08], [-3.55, 1.98, 39.09], [-0.39, 1.84, 39.04], [-1.92, 4.61, 39.04], [-5.94, 2.93, 38.86], [-5.53, 0.19, 38.87], [-6.49, 4.42, 38.4], [-4.98, 1.67, 38.41], [-0.39, 1.81, 37.41], [-1.9, 4.56, 37.41], [-0.94, 3.29, 36.95], [-1.35, 0.54, 36.94], [-6.49, 4.39, 36.77], [-4.96, 1.62, 36.78], [-8.12, 1.53, 36.73], [-3.33, 4.25, 36.72], [-4.74, 5.38, 35.68], [-6.73, 2.66, 35.67], [-7.85, 5.41, 35.68], [-3.61, 2.63, 35.68], [-3.35, 1.02, 34.62], [-8.14, 3.79, 34.63], [-4.98, 3.65, 34.58], [-6.5, 0.92, 34.58], [-1.36, 4.75, 34.4], [-0.95, 2.0, 34.41], [-1.91, 0.74, 33.94], [-0.4, 3.48, 33.95], [-4.98, 3.62, 32.95], [-6.49, 0.88, 32.95], [-5.53, 5.1, 32.49], [-5.93, 2.36, 32.48], [-1.86, 0.73, 32.29], [-0.43, 3.47, 32.29], [-3.51, 3.36, 32.34], [-7.95, 0.61, 32.33], [-0.03, 1.78, 31.26], [-2.26, 4.53, 31.26], [-3.16, 1.85, 31.17], [-8.31, 4.59, 31.18], [-7.9, 2.97, 30.26], [-3.57, 0.22, 30.26], [-0.02, 0.31, 29.92], [-2.28, 3.06, 29.91], [-6.02, 1.08, 30.07], [-5.44, 3.83, 30.07], [-6.47, 2.61, 29.63], [-4.99, 5.36, 29.63], [-0.38, 0.38, 28.31], [-1.91, 3.13, 28.31], [-0.85, 1.92, 28.1], [-1.44, 4.67, 28.09], [-6.42, 2.56, 28.0], [-5.05, 5.31, 28.0], [-8.4, 0.12, 27.19], [-3.06, 2.87, 27.19], [-6.66, 0.69, 27.38], [-4.81, 3.43, 27.38]], "relaxed_positions_A": [[-3.21, 5.0, 6.54], [-3.68, 2.26, 6.54], [-4.46, 0.72, 7.33], [-2.42, 3.47, 7.33], [-1.4, 1.84, 7.99], [-0.9, 4.58, 8.0], [-3.2, 3.35, 9.12], [-3.68, 0.6, 9.12], [-4.61, 4.5, 9.83], [-2.27, 1.75, 9.83], [-1.4, 0.16, 10.59], [-0.9, 2.9, 10.59], [-3.2, 1.68, 11.6], [-3.68, 4.43, 11.6], [-4.59, 2.84, 12.37], [-2.29, 0.09, 12.37], [-1.39, 4.0, 13.13], [-0.9, 1.25, 13.13], [-3.2, 0.01, 14.13], [-3.68, 2.76, 14.13], [-4.59, 1.17, 14.9], [-2.29, 3.92, 14.9], [-1.39, 2.33, 15.66], [-0.9, 5.08, 15.66], [-3.2, 3.84, 16.66], [-3.68, 1.1, 16.66], [-4.59, 5.0, 17.42], [-2.29, 2.25, 17.42], [-1.39, 0.66, 18.19], [-0.9, 3.41, 18.19], [-3.2, 2.18, 19.18], [-3.68, 4.92, 19.18], [-4.59, 3.33, 19.95], [-2.29, 0.59, 19.95], [-1.4, 4.48, 20.71], [-0.89, 1.73, 20.71], [-3.15, 0.51, 21.76], [-3.69, 3.3, 21.72], [-4.54, 1.7, 22.45], [-2.25, 4.37, 22.53], [-1.48, 2.71, 23.25], [-0.81, 5.46, 23.25], [-3.15, 4.31, 24.36], [-3.75, 1.67, 24.29], [-4.55, 0.0, 24.87], [-2.22, 2.63, 25.18], [-1.62, 0.88, 25.65], [-0.67, 3.63, 25.65], [-7.79, 5.0, 6.54], [-8.26, 2.26, 6.54], [-9.04, 0.72, 7.33], [-7.01, 3.47, 7.33], [-5.99, 1.84, 7.99], [-5.48, 4.58, 8.0], [-7.78, 3.35, 9.12], [-8.27, 0.6, 9.12], [-0.02, 4.5, 9.83], [-6.86, 1.75, 9.83], [-5.98, 0.16, 10.59], [-5.48, 2.9, 10.59], [-7.78, 1.68, 11.6], [-8.27, 4.43, 11.6], [0.0, 2.84, 12.37], [-6.88, 0.09, 12.37], [-5.97, 4.0, 13.13], [-5.49, 1.25, 13.13], [-7.78, 0.01, 14.13], [-8.27, 2.76, 14.13], [0.0, 1.17, 14.9], [-6.88, 3.92, 14.9], [-5.97, 2.33, 15.66], [-5.49, 5.08, 15.66], [-7.78, 3.84, 16.66], [-8.27, 1.1, 16.66], [0.0, 5.0, 17.42], [-6.88, 2.25, 17.42], [-5.97, 0.66, 18.19], [-5.49, 3.41, 18.19], [-7.78, 2.18, 19.18], [-8.27, 4.92, 19.18], [0.0, 3.33, 19.95], [-6.88, 0.59, 19.95], [-6.01, 4.47, 20.7], [-5.46, 1.72, 20.7], [-7.77, 0.55, 21.72], [-8.32, 3.26, 21.76], [-0.05, 1.62, 22.53], [-6.92, 4.44, 22.45], [-6.01, 2.82, 23.16], [-5.46, 0.07, 23.16], [-7.71, 4.41, 24.29], [-8.32, 1.56, 24.36], [-0.07, 5.38, 25.18], [-6.91, 2.75, 24.87], [-5.92, 1.24, 25.63], [-5.55, 3.99, 25.63], [-4.57, 1.8, 43.86], [-7.08, 0.95, 43.82], [-3.23, 2.89, 43.55], [-8.27, 5.19, 43.8], [-5.16, 0.06, 43.46], [-6.39, 2.62, 43.44], [-1.4, 0.93, 43.35], [-0.88, 3.63, 43.33], [-1.86, 2.43, 42.88], [-0.44, 5.14, 42.95], [-4.99, 5.43, 41.84], [-6.46, 2.7, 41.8], [-5.49, 1.44, 41.31], [-5.96, 4.19, 41.37], [-1.89, 2.44, 41.23], [-0.34, 5.19, 41.3], [-3.55, 5.14, 41.19], [-7.91, 2.37, 41.18], [-0.13, 3.53, 40.18], [-2.18, 0.8, 40.13], [-3.2, 3.54, 40.17], [-8.28, 0.77, 40.15], [-7.93, 4.7, 39.08], [-3.55, 1.98, 39.09], [-0.39, 1.84, 39.04], [-1.92, 4.61, 39.04], [-5.94, 2.94, 38.86], [-5.53, 0.19, 38.87], [-6.49, 4.42, 38.4], [-4.98, 1.67, 38.41], [-0.39, 1.81, 37.41], [-1.9, 4.56, 37.41], [-0.94, 3.29, 36.95], [-1.35, 0.55, 36.94], [-6.49, 4.39, 36.77], [-4.96, 1.63, 36.77], [-8.12, 1.53, 36.73], [-3.33, 4.26, 36.72], [-4.74, 5.39, 35.68], [-6.73, 2.66, 35.67], [-7.85, 5.41, 35.68], [-3.61, 2.64, 35.68], [-3.35, 1.02, 34.62], [-8.14, 3.79, 34.63], [-4.97, 3.65, 34.58], [-6.5, 0.93, 34.58], [-1.36, 4.75, 34.4], [-0.95, 2.0, 34.41], [-1.91, 0.74, 33.94], [-0.4, 3.49, 33.95], [-4.97, 3.62, 32.95], [-6.48, 0.88, 32.95], [-5.53, 5.11, 32.49], [-5.93, 2.36, 32.48], [-1.86, 0.73, 32.29], [-0.43, 3.47, 32.3], [-3.51, 3.37, 32.34], [-7.95, 0.62, 32.33], [-0.02, 1.79, 31.25], [-2.27, 4.54, 31.25], [-3.15, 1.86, 31.18], [-8.32, 4.6, 31.18], [-7.89, 2.99, 30.27], [-3.58, 0.24, 30.27], [-0.04, 0.32, 29.92], [-2.26, 3.07, 29.92], [-6.03, 1.09, 30.06], [-5.43, 3.84, 30.07], [-6.47, 2.63, 29.63], [-4.99, 5.38, 29.62], [-0.4, 0.39, 28.31], [-1.9, 3.14, 28.31], [-0.83, 1.94, 28.1], [-1.46, 4.69, 28.09], [-6.42, 2.58, 28.0], [-5.04, 5.33, 28.0], [-8.4, 0.11, 27.21], [-3.06, 2.86, 27.2], [-6.67, 0.7, 27.39], [-4.8, 3.44, 27.39]], "largest_force_eV_per_A": 0.056}, "notes_on_the_results": {"warnings": ["ZnSiO₃'s bare levels, and so the dipole, are those of its partly filled plane, and may be far from a real surface's. So may the line-up, where the crystals hardly bond.", "The joined cell has rearranged, moving an atom of Zn in ZnSiO₃ by 3.0 Å, and another search could end elsewhere.", "Alone, the slab of ZnSiO₃ has rearranged, moving an atom of Zn by 3.0 Å, much as in the joined cell. Its bare levels are that slab's, and the work is measured against it."]}, "run_times": ["structure search with the learned potential PET-MAD and D3 (176 atoms): 812 s on 16 vCPUs (Intel Xeon).", "r²SCAN+rVV10 potentials and edges of a bulk crystal in our DFT code, 2 runs (6 to 20 atoms): 3 to 7 s each on 16 vCPUs (AMD EPYC).", "HSE06 band edges of a bulk crystal in our DFT code, 2 runs (6 to 20 atoms): 5 to 13 s each on 16 vCPUs (AMD EPYC, Intel Xeon).", "r²SCAN+rVV10 relaxation of a slab in our DFT code, 3 runs (80 to 176 atoms): 42 to 265 s each on 16 vCPUs (AMD EPYC).", "r²SCAN+rVV10 single point of a slab in our DFT code, 3 runs (80 to 176 atoms): 25 to 93 s each on 16 vCPUs (AMD EPYC)."]}